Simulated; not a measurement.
{"property": "local vibrational modes of a defect", "host": "silicon", "formula": "Si", "defect": "B on a site of Si paired with Zn on a site of Si", "symbol": "B_Si–Zn_Si", "charge": "-1", "space_group_of_the_host": "Fd-3m", "series": ["Local modes of B on a site of Si paired with another defect, in silicon", "Local modes of B_Si–Zn_Si in silicon, by charge", "Local modes of B_Si–Zn_Si(-1) across hosts"], "method": "Every value is calculated by DFT, and not measured, in the plane-wave PAW program VASP 6.6.1, and is in the meta-GGA r²SCAN unless it's under another method's name. The cell has 216 sites, on the lattice of r²SCAN in our DFT code, with one mean-value k-point, a cutoff of 500 eV and the PAW files B_GW, Si and Zn_GW. Its charge has a uniform background, and its forces no correction for that. Each run began with a rough one in PBEsol, from neutral atoms, whose mismatch in charge can set off a BRMIX warning there. The form and spin that it starts from were the lowest at this charge in HSE06, in a search of many sites, shapes and spins in our DFT code, on an earlier build, in which this charge is stable for some Fermi levels. That leaves out states whose carrier spreads into the host's bands. Such a search misses a lower form in about 4% of cases. r²SCAN relaxed that start, and moved the light atom (B#1) by ±0.02 Å along three axes. The other force constants began as the perfect supercell's in r²SCAN, with guessed springs for new bonds. Those that a local mode needs were then calculated, by further moves along it, until at least 95% of it lay along calculated moves. That analysis is by our own code. To compare methods, r²SCAN, the screened hybrid HSE06 and the GGAs PBEsol and RPBE were each set to relax the defect in a cell of 64 sites with one k-point, and to move it there along the highest of those modes, up to three (only the highest of a degenerate set), allowing for a small change in their shape. All keep that one lattice. Each method's own would change its values. There is no dispersion term, spin–orbit coupling, temperature or zero-point expansion of the lattice.", "lab_check": "For modes of heavier atoms, r²SCAN passed a check against 45 measured lines in semiconductors, with none in an oxide. It found no mode for one. Its harmonic values of the rest were 2.0% off on average and 9% at worst, and its changes between defects in one host were 8% off, with the right sign in 269 of the 270 that were over 3%. HSE06 was about 2% off, and PBEsol and RPBE 3 to 4% too low. Over both H and heavier atoms, 45 isotope shifts were 4.6% off. Most of the measured lines were read in abstracts, reviews and tables, and no mode in a gap of the host's bands was among them.", "known_error": "In four defects in silicon, a 2×2×2 k-mesh changed the local modes in this cell by at most 1.3%. But it changed the two of H beside Pt by 6% and 25%, and H beside Ag didn't converge on it, so a defect with a deep level and a soft bond can be much further off. Harder PAW files at 950 eV changed 115 defects' modes by 0.5% on average and 7% at most. Moving every atom changed three defects' by at most 0.2%. A mode near a band's edge can count as local in one cell and not in another, and one can be missed if it's weakly localised, above all in a gap, or if it lies mostly on a displaced neighbour. Under 1,000 cm⁻¹ HSE06's values, which come from its forces, are now and then rough. ", "definitions": "A local mode here lies outside the perfect crystal's phonon bands (over 1% above their top, or in a gap and 2.5% clear of them), and has at least 30% of its kinetic energy on the light atoms and their neighbours. The defect's other atoms may have modes of their own, which are given apart, and only where they were calculated and lie over 2% above the bands. The point group is that of the atoms within about 3 Å of the defect, to 0.05 Å. Modes that it makes degenerate are given as one, at their mean, since the cell's shape and its k-points can split them, and can lower the point group too. Wavenumbers are harmonic unless they're called anharmonic, and are for each element's commonest isotope. Whether a mode shows in infrared absorption or Raman scattering isn't calculated. A light atom's force constants and own wavenumbers are with every other atom held, along its three principal axes, and aren't lines of a spectrum. Its quartiles are those of the wavenumbers among which its kinetic energy along that axis is shared once all atoms move. Inside the host's bands these are rough, since they rest mostly on the perfect crystal's force constants, and are no sharp lines. A small v is a vacancy.", "notes": ["PBEsol has no values, as by our test it relaxed to another structure, or put the unpaired electrons elsewhere."], "structure_in_r²SCAN": {"shape": "One B lies 0.46 Å from a 4-fold site of Si, with 3 Si at 2.03 to 2.04 Å. One Zn lies on a 4-fold site of Si, with 3 Si at 2.34 Å and 1 B at 2.95 Å. Those two atoms are 2.95 Å apart.", "point_group": "C3v", "atoms_Å": {"B#1": "0.000 0.000 0.000", "Si#2": "-0.971 -1.500 0.970", "Si#3": "1.511 0.966 0.964", "Si#4": "-0.963 0.965 -1.512", "Zn#5": "1.705 -1.699 -1.704"}, "largest_force_left_eV/Å": 0.01}, "electrons_in_r²SCAN": {"net_spin_μB": 0, "least_gap_within_one_spin_at_the_k_point_eV": 0.6, "energies_of_other_net_spins_above_it_unrelaxed_with_64_sites_and_one_k_point_eV": {"2 μB": 0.51}}, "top_of_the_host's_phonon_bands_in_r²SCAN": "519 cm⁻¹, from the force constants of a perfect cell of 216 sites.", "local_modes": [{"r²SCAN_wavenumber_cm⁻¹": 684, "degeneracy": 2, "split_in_this_cell_into_cm⁻¹": [685, 684], "lies": "32% above the host's phonon bands", "shares_of_its_kinetic_energy": {"B#1": 0.78, "Si#2": 0.07, "Si#3": 0.07, "Si#4": 0.07}, "isotopes_in_r²SCAN": [{"change": "¹⁰B in place of ¹¹B at B#1", "wavenumber_cm⁻¹": 711, "shift_cm⁻¹": 26.3}], "by_method_with_64_sites_and_one_k_point_cm⁻¹": {"r²SCAN": 672, "HSE06": 684, "RPBE": 673}, "methods'_range_as_%_of_their_mean": 1.8}], "light_atoms_in_r²SCAN": [{"atom": "B#1", "neighbours_Å": {"Si#2": 2.033, "Si#4": 2.036, "Si#3": 2.036}, "principal_axes": [{"axis": "-0.41 -0.81 0.43", "force_constant_eV/Å²": 15.6, "own_wavenumber_cm⁻¹": 620, "quartiles_cm⁻¹": [690, 690, 690]}, {"axis": "0.71 0.01 0.70", "force_constant_eV/Å²": 15.5, "own_wavenumber_cm⁻¹": 618, "quartiles_cm⁻¹": [680, 680, 680]}, {"axis": "-0.57 0.59 0.57", "force_constant_eV/Å²": 4.69, "own_wavenumber_cm⁻¹": 340, "quartiles_cm⁻¹": [280, 350, 380]}]}], "bonds_by_method_with_64_sites_and_one_k_point_Å": {"mean from B#1 to Si#2, Si#4 and Si#3": {"r²SCAN": 2.039, "HSE06": 2.042, "RPBE": 2.036}}, "host_crystal": {"primitive_cell_Å": ["0.0000 2.7221 -2.7221", "-2.7221 -2.7221 0.0000", "0.0000 2.7221 2.7221"], "supercell_matrices": {"216 sites": [[-3, -6, -3], [-3, 0, 3], [-3, 0, -3]], "64 sites": [[-2, -4, -2], [-2, 0, 2], [-2, 0, -2]]}}, "run_times": ["r²SCAN relaxation, force constants and local modes, in VASP, in the main cell (216 atoms): 5,545 s on 32 vCPUs (AMD EPYC).", "r²SCAN relaxation and displacements, in VASP, in the small cell (64 atoms): 206 s on 16 vCPUs (AMD EPYC).", "HSE06 relaxation and displacements, in VASP, in the small cell (64 atoms): 363 s on 16 vCPUs (AMD EPYC).", "PBEsol relaxation and displacements, in VASP, in the small cell (64 atoms): 88 s on 16 vCPUs (AMD EPYC).", "RPBE relaxation and displacements, in VASP, in the small cell (64 atoms): 112 s on 16 vCPUs (AMD EPYC).", "r²SCAN single point at another spin, in VASP, in the small cell (64 atoms): 85 s on 16 vCPUs (AMD EPYC)."]}